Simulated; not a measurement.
{"material": "R-3c Al₆Ge₅(11-20) on R-3m Th₃N₄(0001)", "family": "junctions of semiconductors and insulators", "design": {"substrate": "Th3N4", "film": "Al6Ge5", "fit": 1}, "method": "One abrupt interface between two stoichiometric slabs in vacuum, at 0 K, with the film strained to the substrate. Indices are on the axes of each space group's standard setting. Each crystal was relaxed beforehand in r²SCAN+rVV10 in VASP. The learned potential PET-MAD ranked its faces and endings, and with D3 chose the arrangement, and but for magnetic metals and some other magnets set the film's thinning and inner displacements and each slab's far face, which DFT holds as they are. r²SCAN+rVV10 in our DFT code (PAW, 480 eV, dipole correction) relaxed up to 6 Å on each side of the interface, and the same atoms of each slab alone, for up to three pairs of endings. The values are those of the pair whose joined cell has the lowest energy in that DFT, once their unlike far faces are allowed for. The joined cells have the same atoms, and what one far face costs more than another is taken from single points of the same method, on slabs as wide as one repeat of the ending, which have those far faces, as the potential relaxed them, under the same top. Band edges are those of the unstrained bulk crystals in HSE06, plus any spin–orbit shift, lined up by the atoms' potentials in each slab's middle, and followed to the interface along any field there. The spin–orbit shifts of Th₃N₄ and Al₆Ge₅ are from r²SCAN in VASP.", "check_against_measurements": {"summary": "The valence offsets were compared with published measurements on 103 pairs, whatever face was measured, and the conduction offsets on 40, many of them derived from measured gaps. They were 0.91 and 0.93 eV off (root mean square). Half of the valence offsets were within 0.38 eV, but 19 missed by over 1 eV, and the worst by 3.9 eV. Sorted afterwards, those with a face that is said to be made neutral by a partly filled plane, or with a warning of a field, did no better than predicting no change, and those with a gap of over 6 eV were about 1.2 eV off. The work and the dipole are unchecked. About a fifth of the library was added after this comparison: most of its magnets, ordered alloys and semimetals, every crystal of over 24 atoms, and those with Pr, Nd or a noble gas.", "properties": {"valence offset": {"bar": "missed, with a mean error in a change of 0.92 eV, against a bar of 0.35 and 1.76 for predicting no change", "least_change_taken_as_resolved": "0.95 eV"}, "conduction offset": {"bar": "missed, with a mean error in a change of 0.70 eV, against a bar of 0.35 and 1.42 for predicting no change", "least_change_taken_as_resolved": "0.95 eV"}}}, "known_limit": "Our DFT code often warns that a k-mesh, which is shifted off Γ, lacks the crystal's symmetry. For 107 bulk crystals with that warning, the HSE06 gaps were within 0.1 eV of VASP's. Its effect on the slabs is untested.", "warnings": ["Nothing tests how far the two crystals would react in time, or whether this interface could be grown. Other faces, endings or oxygen contents can give very different values."], "caution": "Some of these results are doubtful; see the notes after them.", "substrate": {"formula": "Th3N4", "space_group": "R-3m", "lattice_lengths_A": [3.872, 3.872, 27.299], "face": "(0001)", "cells_in_the_ending": 1, "outer_planes_before_relaxing": "N, Th at 0.6 Å, N at 2.4 Å", "on_the_relaxed_bare_face": "each element's outermost atom lies at a depth of 0.0 Å for N and 0.5 Å for Th", "hse06_gap_eV": 2.23, "r2scan_rvv10_gap_without_spin_orbit_coupling_eV": 1.74, "spin_orbit_coupling_included": true, "bare_ionisation_energy_eV": 4.82, "bare_electron_affinity_eV": 2.58}, "film": {"formula": "Al6Ge5", "space_group": "R-3c", "lattice_lengths_A": [11.421, 11.421, 11.629], "face": "(11-20)", "cells_in_the_ending": 1, "outer_planes_before_relaxing": "Al₂Ge₂, Al₂Ge at 0.5 Å, Al₂ at 1.8 Å, Ge₄ at 2.3 Å", "on_the_relaxed_bare_face": "each element's outermost atom lies at a depth of 0.0 Å for Ge and 0.4 Å for Al", "note": "The lattice lengths are the unstrained crystal's, and the bare levels the strained film's.", "hse06_gap_eV": 0.79, "r2scan_rvv10_gap_without_spin_orbit_coupling_eV": 0.7, "spin_orbit_coupling_included": true, "bare_ionisation_energy_eV": 4.67, "bare_electron_affinity_eV": 3.88}, "fit": "1 cell of Al₆Ge₅(11-20) on 6 of Th₃N₄(0001), with [1-10-1] along [1-210], in 77.9 Å² and 172 atoms; the film is strained by +1.7% and −0.1% in the plane and −0.5% along its normal", "values": {"valence_offset_eV": 1.0, "conduction_offset_eV": -0.44, "work_of_separation_J_per_m2": 1.37, "shortest_distance_across_A": 1.82, "interface_dipole_eV": 0.85, "alignment": "straddling (type I), with the lower conduction edge in Al₆Ge₅ and the higher valence edge in Al₆Ge₅"}, "standard_errors": {"valence_offset_eV": 0.06, "conduction_offset_eV": 0.06, "interface_dipole_eV": 0.06}, "definitions": {"valence_offset_eV": "The film's valence edge less the substrate's.", "conduction_offset_eV": "The film's conduction edge less the substrate's.", "work_of_separation_J_per_m2": "The energy to part the interface into two relaxed slabs, with the film still strained.", "shortest_distance_across_A": "The shortest distance between an atom of the substrate and one of the film.", "interface_dipole_eV": "How far joining raises the film's levels against the substrate's, from where a common vacuum level puts them.", "standard_errors": "Rough allowances for tied endings, a field in a slab, charge in r²SCAN's bands or a semimetal's gap on the k-mesh. They aren't statistical, and leave out the method's own error."}, "search": ["the learned potential PET-MAD, with D3's dispersion, relaxed 32 placings of 2 pairs of endings, and has a work of separation of 1.59 J/m² for this one", "Th₃N₄ ends, before relaxing and in one cell of its face, in N, Th at 0.6 Å, N at 2.4 Å", "Al₆Ge₅ ends, before relaxing and in one cell of its face, in Al₂Ge₂, Al₂Ge at 0.5 Å, Al₂ at 1.8 Å, Ge₄ at 2.3 Å"], "other_endings": ["in the same DFT with Al₆Ge₅ ending in Ge₂, Al₂ at 0.5 Å, Al₂Ge₃ at 1.9 Å, Al₂ at 2.3 Å (the cut goes through a plane of Ge₄, and leaves it partly filled, with Ge₂), which ranks 0.14 J/m² behind: valence offset +1.45 eV, conduction offset +0.00 eV, dipole +1.50 eV and work of separation 1.29 J/m², with a bare ionisation energy of 4.87 eV for Al₆Ge₅ and Al–N nearest across (its joined cell's furthest atom, of Ge, moved 1.81 Å; less sure, for next to no gap in the joined cell, states deep in a bare slab's gap, a rearranged joined cell and a rearranged bare slab)"], "bonding": "shortest distance across 1.82 Å (Al–N, the film's atom first); contacts within 1.17 times their covalent radii and 0.7 Å of both atoms' shortest: Al–N 3.9 per nm² at 1.82–1.87 Å, Ge–N 1.3 per nm² at 1.94 Å, Ge–Th 7.7 per nm² at 3.19–3.80 Å, Al–Th 2.6 per nm² at 3.57–3.81 Å", "structure": {"cell_A": [[-7.744, 0.0, 0.0], [1.936, -10.06, 0.0], [0.0, 0.0, 53.76]], "symbols": "N Th N Th N Th N N Th N Th N Th N N Th N Th N Th N N Th N Th N Th N N Th N Th N Th N N Th N Th N Th N N Th N Th N Th N N Th N Th N Th N N Th N Th N Th N N Th N Th N Th N N Th N Th N Th N N Th N Th N Th N Al Al Ge Ge Al Al Ge Al Al Ge Ge Ge Ge Al Al Ge Al Al Ge Ge Al Al Al Al Ge Ge Al Al Ge Al Al Ge Ge Ge Ge Al Al Ge Al Al Ge Ge Al Al Al Al Ge Ge Al Al Ge Al Al Ge Ge Ge Ge Al Al Ge Al Al Ge Ge Al Al Al Al Ge Ge Al Al Ge Al Al Ge Ge Ge Ge Al Al Ge Al Al Ge Ge Al Al", "substrate_atoms": 84, "positions_from_the_learned_potential_A": [[-1.95, -5.6, 7.29], [-3.89, -4.49, 7.86], [-1.93, -3.36, 9.69], [-1.95, -5.6, 10.9], [-3.87, -4.47, 12.08], [-1.94, -3.35, 13.92], [-1.94, -5.59, 14.5], [-1.94, -3.35, 16.37], [-1.94, -5.59, 16.95], [-3.87, -4.47, 18.79], [-3.86, -6.69, 20.07], [-1.79, -5.44, 21.18], [-4.01, -4.45, 23.02], [-4.12, -6.73, 22.36], [-3.89, -2.25, 7.29], [-5.82, -1.13, 7.86], [-3.87, -0.0, 9.69], [-3.89, -2.25, 10.9], [-5.81, -1.12, 12.08], [-3.87, -0.0, 13.92], [-3.87, -2.24, 14.5], [-3.87, -0.0, 16.37], [-3.87, -2.24, 16.95], [-5.81, -1.12, 18.79], [-5.88, -3.37, 19.96], [-3.97, -2.41, 21.48], [-5.78, -1.04, 22.91], [-5.83, -3.24, 23.9], [-5.82, -5.6, 7.29], [-0.02, -4.49, 7.86], [-5.8, -3.36, 9.69], [-5.82, -5.6, 10.9], [0.0, -4.47, 12.08], [-5.81, -3.35, 13.92], [-5.81, -5.59, 14.5], [-5.81, -3.35, 16.37], [-5.81, -5.59, 16.95], [-0.0, -4.47, 18.79], [-0.03, -6.67, 19.94], [-6.22, -5.29, 21.35], [-0.07, -4.46, 22.92], [-0.27, -6.73, 23.86], [-0.02, -2.25, 7.29], [-1.95, -1.13, 7.86], [-7.74, -0.0, 9.69], [-0.01, -2.25, 10.9], [-1.94, -1.12, 12.08], [-0.0, -0.0, 13.92], [0.0, -2.24, 14.5], [-0.0, -0.0, 16.37], [0.0, -2.24, 16.95], [-1.94, -1.12, 18.79], [-1.92, -3.42, 19.89], [-0.08, -2.54, 21.31], [-1.95, -1.22, 22.75], [-2.08, -3.33, 23.77], [-0.02, -8.96, 7.29], [-1.95, -7.84, 7.86], [0.01, -6.71, 9.69], [-0.01, -8.95, 10.9], [-1.94, -7.82, 12.08], [0.0, -6.71, 13.92], [0.0, -8.94, 14.5], [-0.0, -6.71, 16.37], [0.0, -8.94, 16.95], [-1.94, -7.82, 18.79], [-1.88, -9.98, 19.81], [-0.35, -8.66, 21.25], [-2.05, -7.93, 22.8], [-3.77, -0.06, 23.79], [-3.89, -8.96, 7.29], [-5.82, -7.84, 7.86], [-3.87, -6.71, 9.69], [-3.89, -8.95, 10.9], [-5.81, -7.82, 12.08], [-3.87, -6.71, 13.92], [-3.87, -8.94, 14.5], [-3.87, -6.71, 16.37], [-3.87, -8.94, 16.95], [-5.81, -7.82, 18.79], [-5.71, -10.03, 20.03], [-3.48, -9.27, 21.22], [-6.0, -7.84, 23.13], [1.87, -9.95, 22.36], [-3.96, -8.74, 46.38], [-2.06, -1.79, 46.4], [-0.02, -6.55, 46.47], [-5.99, -3.99, 46.45], [-5.29, -6.49, 46.41], [-0.73, -4.05, 46.4], [-3.98, -0.25, 46.13], [-1.56, -8.06, 44.98], [-4.45, -2.49, 44.96], [-0.71, -1.31, 44.34], [-2.51, -4.13, 44.54], [-5.31, -9.24, 44.32], [-3.51, -6.44, 44.54], [0.83, -7.33, 44.06], [-6.84, -3.21, 44.04], [0.86, -5.28, 42.59], [-3.5, -9.53, 42.62], [-2.51, -1.03, 42.63], [-1.17, -8.53, 42.47], [-4.84, -2.03, 42.46], [-4.59, -6.55, 42.22], [-1.44, -4.02, 42.22], [-5.27, -4.07, 41.04], [-0.75, -6.5, 41.04], [-0.93, -1.99, 40.75], [-5.09, -8.57, 40.74], [-6.31, -1.05, 40.54], [0.29, -9.51, 40.55], [-3.01, -5.28, 40.46], [-2.82, -3.04, 39.25], [-3.2, -7.52, 39.24], [0.24, -6.37, 38.76], [-1.43, -9.23, 38.76], [-6.27, -4.2, 38.75], [-4.59, -1.34, 38.75], [-0.29, -2.48, 38.27], [-5.73, -8.08, 38.26], [-0.11, -0.25, 37.05], [-4.55, -4.49, 36.97], [-1.48, -6.07, 36.97], [-2.19, -3.53, 36.78], [-3.83, -7.03, 36.76], [-5.59, -1.47, 36.47], [-0.44, -9.09, 36.47], [-4.3, -9.1, 35.36], [-1.72, -1.47, 35.36], [0.04, -7.02, 35.07], [-6.06, -3.54, 35.06], [-5.34, -6.08, 34.86], [-0.68, -4.48, 34.86], [-3.98, -0.25, 34.78], [-1.85, -8.07, 33.57], [-4.17, -2.49, 33.56], [-0.72, -1.34, 33.07], [-2.4, -4.2, 33.08], [-5.3, -9.23, 33.07], [-3.62, -6.37, 33.07], [0.68, -7.51, 32.59], [-6.7, -3.05, 32.58], [0.86, -5.28, 31.36], [-3.58, -9.52, 31.28], [-2.44, -1.04, 31.29], [-1.22, -8.56, 31.09], [-4.8, -2.0, 31.08], [-4.62, -6.5, 30.79], [-1.4, -4.06, 30.79], [-5.28, -4.05, 29.73], [-0.75, -6.52, 29.67], [-0.88, -2.0, 29.42], [-5.08, -8.58, 29.36], [-6.26, -1.02, 29.15], [0.33, -9.52, 29.23], [-3.03, -5.25, 29.09], [-2.82, -2.93, 27.94], [-3.32, -7.49, 27.84], [0.37, -6.62, 27.45], [-1.47, -9.07, 27.59], [-6.4, -4.35, 27.53], [-4.57, -1.3, 27.31], [-0.38, -2.42, 26.93], [-5.67, -8.37, 26.76], [-0.36, -0.41, 25.43], [-4.09, -5.02, 26.57], [-1.11, -6.43, 25.51], [-1.91, -3.98, 25.57], [-3.81, -7.14, 25.36], [-5.73, -2.81, 25.67], [-1.02, -10.04, 25.43]], "relaxed_positions_A": [[-1.95, -5.6, 7.29], [-3.89, -4.49, 7.86], [-1.93, -3.36, 9.69], [-1.95, -5.6, 10.9], [-3.87, -4.47, 12.08], [-1.94, -3.35, 13.92], [-1.94, -5.59, 14.5], [-1.94, -3.35, 16.37], [-1.94, -5.59, 16.95], [-3.87, -4.47, 18.79], [-3.89, -6.72, 20.07], [-1.71, -5.42, 21.25], [-3.95, -4.41, 23.01], [-3.99, -6.63, 22.4], [-3.89, -2.25, 7.29], [-5.82, -1.13, 7.86], [-3.87, -0.0, 9.69], [-3.89, -2.25, 10.9], [-5.81, -1.12, 12.08], [-3.87, 0.0, 13.92], [-3.87, -2.24, 14.5], [-3.87, 0.0, 16.37], [-3.87, -2.24, 16.95], [-5.81, -1.12, 18.79], [-5.88, -3.37, 19.98], [-3.93, -2.34, 21.48], [-5.79, -0.99, 23.02], [-5.82, -3.25, 23.94], [-5.82, -5.6, 7.29], [-0.02, -4.49, 7.86], [-5.8, -3.36, 9.69], [-5.82, -5.6, 10.9], [0.0, -4.47, 12.08], [-5.81, -3.35, 13.92], [-5.81, -5.59, 14.5], [-5.81, -3.35, 16.37], [-5.81, -5.59, 16.95], [0.0, -4.47, 18.79], [-0.02, -6.68, 19.98], [-6.18, -5.34, 21.38], [-0.05, -4.45, 22.96], [-0.22, -6.72, 23.9], [-0.02, -2.25, 7.29], [-1.95, -1.13, 7.86], [-7.74, -0.0, 9.69], [-0.01, -2.25, 10.9], [-1.94, -1.12, 12.08], [0.0, 0.0, 13.92], [0.0, -2.24, 14.5], [0.0, 0.0, 16.37], [0.0, -2.24, 16.95], [-1.94, -1.12, 18.79], [-1.91, -3.42, 19.92], [-0.04, -2.52, 21.3], [-1.92, -1.18, 22.81], [-2.03, -3.28, 23.82], [-0.02, -8.96, 7.29], [-1.95, -7.84, 7.86], [0.01, -6.71, 9.69], [-0.01, -8.95, 10.9], [-1.94, -7.82, 12.08], [0.0, -6.71, 13.92], [0.0, -8.94, 14.5], [0.0, -6.71, 16.37], [0.0, -8.94, 16.95], [-1.94, -7.82, 18.79], [-1.92, -10.03, 19.86], [-0.3, -8.75, 21.27], [-2.0, -7.9, 22.81], [-3.73, -0.04, 23.86], [-3.89, -8.96, 7.29], [-5.82, -7.84, 7.86], [-3.87, -6.71, 9.69], [-3.89, -8.95, 10.9], [-5.81, -7.82, 12.08], [-3.87, -6.71, 13.92], [-3.87, -8.94, 14.5], [-3.87, -6.71, 16.37], [-3.87, -8.94, 16.95], [-5.81, -7.82, 18.79], [-5.75, -10.0, 20.08], [-3.51, -9.19, 21.26], [-5.91, -7.76, 23.06], [1.92, -9.97, 22.46], [-3.99, -8.88, 46.47], [-2.08, -1.94, 46.49], [-0.05, -6.69, 46.56], [-6.02, -4.14, 46.54], [-5.31, -6.63, 46.5], [-0.76, -4.19, 46.49], [-4.01, -0.39, 46.22], [-1.59, -8.21, 45.07], [-4.47, -2.63, 45.06], [-0.73, -1.46, 44.43], [-2.54, -4.27, 44.64], [-5.33, -9.39, 44.41], [-3.53, -6.58, 44.63], [0.81, -7.47, 44.15], [-6.87, -3.36, 44.13], [0.84, -5.42, 42.69], [-3.52, -9.67, 42.71], [-2.54, -1.18, 42.72], [-1.19, -8.68, 42.56], [-4.87, -2.17, 42.55], [-4.61, -6.69, 42.31], [-1.46, -4.17, 42.31], [-5.3, -4.21, 41.13], [-0.78, -6.64, 41.14], [-0.95, -2.14, 40.84], [-5.12, -8.71, 40.83], [-6.34, -1.19, 40.63], [0.26, -9.66, 40.64], [-3.04, -5.43, 40.56], [-2.85, -3.19, 39.35], [-3.22, -7.66, 39.34], [0.22, -6.51, 38.85], [-1.46, -9.37, 38.85], [-6.29, -4.34, 38.85], [-4.62, -1.48, 38.85], [-0.31, -2.63, 38.36], [-5.76, -8.22, 38.35], [-0.13, -0.4, 37.14], [-4.57, -4.64, 37.06], [-1.5, -6.21, 37.06], [-2.22, -3.68, 36.87], [-3.85, -7.18, 36.86], [-5.61, -1.62, 36.56], [-0.46, -9.23, 36.57], [-4.33, -9.24, 35.45], [-1.75, -1.61, 35.45], [0.02, -7.17, 35.16], [-6.09, -3.68, 35.15], [-5.37, -6.22, 34.95], [-0.71, -4.63, 34.96], [-4.0, -0.4, 34.87], [-1.88, -8.22, 33.66], [-4.19, -2.63, 33.66], [-0.75, -1.48, 33.17], [-2.42, -4.34, 33.17], [-5.32, -9.37, 33.16], [-3.65, -6.51, 33.16], [0.66, -7.66, 32.68], [-6.73, -3.19, 32.67], [0.84, -5.43, 31.46], [-3.6, -9.67, 31.38], [-2.47, -1.18, 31.38], [-1.25, -8.71, 31.19], [-4.82, -2.15, 31.17], [-4.64, -6.65, 30.88], [-1.43, -4.2, 30.88], [-5.32, -4.19, 29.81], [-0.75, -6.67, 29.73], [-0.9, -2.14, 29.52], [-5.09, -8.72, 29.43], [-6.29, -1.15, 29.26], [0.32, -9.67, 29.33], [-3.06, -5.39, 29.14], [-2.85, -3.07, 28.0], [-3.33, -7.63, 27.9], [0.36, -6.74, 27.47], [-1.48, -9.24, 27.68], [-6.4, -4.47, 27.57], [-4.61, -1.43, 27.4], [-0.43, -2.53, 27.05], [-5.68, -8.5, 26.79], [-0.36, -0.57, 25.54], [-4.12, -5.16, 26.5], [-1.09, -6.41, 25.53], [-1.94, -4.01, 25.62], [-3.79, -7.34, 25.4], [-5.79, -2.87, 25.73], [-1.01, -10.12, 25.52]], "largest_force_eV_per_A": 0.089}, "notes_on_the_results": {"warnings": ["The slab of Al₆Ge₅ carries a field, by which its levels are put 0.41 eV lower at the interface than in its middle. The values are less sure for that.", "Alone, the slab of Al₆Ge₅ has states deep in its gap, as a face that isn't fully reconstructed does. Its bare levels, the dipole and the work may therefore be far from a real surface's, and so may the line-up where the crystals hardly bond.", "The joined cell has next to no gap in r²SCAN, so the offsets depend on how the states there are filled.", "The joined cell has rearranged, moving an atom of N in Th₃N₄ by 1.2 Å and an atom of Al in Al₆Ge₅ by 1.4 Å, and another search could end elsewhere.", "Alone, the slab of Al₆Ge₅ has rearranged, moving an atom of Al by 1.8 Å. Its bare levels are that slab's, and the work is measured against it.", "The comparison with measurements ranked the pairs of endings by their works of separation less the learned potential's costs of cutting their faces, and wasn't repeated with this ranking."]}, "run_times": ["structure search with the learned potential PET-MAD and D3 (172 atoms): 279 s on 16 vCPUs (Intel Xeon).", "r²SCAN+rVV10 potentials and edges of a bulk crystal in our DFT code, 2 runs (7 to 22 atoms): 6 to 7 s each on 16 vCPUs (AMD EPYC).", "HSE06 band edges of a bulk crystal in our DFT code (7 atoms): 7 s on 16 vCPUs (AMD EPYC).", "HSE06 band edges of a bulk crystal in our DFT code (22 atoms): 8 s on 60 vCPUs (AMD EPYC).", "r²SCAN+rVV10 relaxation of a slab in our DFT code, 5 runs (84 to 172 atoms): 83 to 1,941 s each on 16 vCPUs (AMD EPYC, Intel Xeon).", "r²SCAN+rVV10 single point of a slab in our DFT code, 5 runs (84 to 172 atoms): 48 to 264 s each on 16 vCPUs (AMD EPYC).", "r²SCAN+rVV10 single points of two or three slabs that differ in their far faces, for the ranking, in our DFT code (88 to 110 atoms): 384 s on 16 vCPUs (Intel Xeon).", "HSE06 band edges of Th₃N₄, at listed points and over the zone, in our DFT code (7 atoms): 20 s on 16 vCPUs (AMD EPYC).", "HSE06 band edges of Al₆Ge₅, at listed points and over the zone, in our DFT code (22 atoms): 22 s on 16 vCPUs (AMD EPYC)."]}